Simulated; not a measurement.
{"formula": "Zr3Rh9Sn3Si2", "space_group": "P-62m", "property": "plasma frequency and Fermi velocity", "method": {"name": "r²SCAN", "program": "The DFT code and BoltzTraP2 26.3.1", "known_error": "In our tests on 28 metals, its plasma frequencies missed the measured ones by 13% in the median and were mostly too high, most of all in the magnets Fe and FeSn, at 1.7 and 2.6 times the measured."}, "notes": ["BoltzTraP2 interpolated the bands from 196 irreducible k-points. The sums over the Fermi surface are at 300 K, without spin–orbit coupling. The plasma frequency is Drude's, unscreened. All electrons are taken to have one mean free path λ, which isn't calculated. Correlations that make electrons heavier are left out."], "values": {"plasma_frequency_eV": 3.6, "rms_fermi_velocity_1e5_m_per_s": 4.41, "resistivity_times_mean_free_path_1e-16_ohm_m2": 17.7, "lowest_plasma_frequency_eV": 1.79, "highest_plasma_frequency_eV": 5.69, "resistivity_times_mean_free_path_along_best_axis_1e-16_ohm_m2": 7.3, "resistivity_times_mean_free_path_along_worst_axis_1e-16_ohm_m2": 61.4}, "structure": {"cell": {"a": 9.543, "c": 3.497}, "sites": [["Zr", "3f", 0.4021, 0, 0], ["Rh", "3g", 0.186, 0, 0.5], ["Rh", "6k", 0.1795, 0.6945, 0.5], ["Sn", "3f", 0.7644, 0, 0], ["Si", "2c", "1/3", "2/3", 0]], "relaxed_in": "r²SCAN", "starting_structure": "a guess, made by putting other elements into another crystal's structure, and relaxing or resizing it with learned potentials"}, "ground_state": {"method": "r²SCAN", "program": "dft", "energy_above_hull_meV_per_atom": 20, "magnetic_order": "none"}, "notes_on_the_results": {"notes": ["The plasma frequency is 1.79 eV in the ab plane and 5.69 along c, with a root mean square of 3.60. On their own k-mesh, these sums have 0.41 states per eV and atom at the Fermi level.", "The resistivity times λ is 61.4 × 10⁻¹⁶ Ω m² in the ab plane and 7.30 along c, with a harmonic mean of 17.7."]}, "run_times": {"this_property": ["r²SCAN single point with band energies, 5 runs (17 atoms, 176 k-points): from 23 s (bands at 80 k-points) to 96 s (bands at 320 k-points) on 16 vCPUs, summing to 3.7 min.", "BoltzTraP2, band interpolation and Boltzmann transport, 3 runs (17 atoms, 9 bands): from 3 s (35 irreducible k-points) to 3 s (196 irreducible k-points) on 4 vCPUs (AMD EPYC), summing to 9 s.", "Together these used 60 vCPU-minutes."]}}